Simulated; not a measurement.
{"material": "Cmc2₁ BaMgF₄(010) on Pnma Sb₂Se₃(100)", "family": "junctions of semiconductors and insulators", "design": {"substrate": "Sb2Se3", "film": "BaMgF4", "fit": 1}, "method": "One abrupt interface between two stoichiometric slabs in vacuum, at 0 K, with the film strained to the substrate. Indices are on the axes of each space group's standard setting. Each crystal was relaxed beforehand in r²SCAN+rVV10 in VASP. The learned potential PET-MAD ranked its faces and endings, and with D3 chose the arrangement, and but for magnetic metals and some other magnets set the film's thinning and inner displacements and each slab's far face, which DFT holds as they are. r²SCAN+rVV10 in our DFT code (PAW, 480 eV, dipole correction) relaxed up to 6 Å on each side of the interface, and the same atoms of each slab alone, for up to three pairs of endings. The values are those of the pair with the highest work of separation less the cost of its two cuts, which is the potential's less what the bare slabs gain in DFT. Band edges are those of the unstrained bulk crystals in HSE06, plus any spin–orbit shift from r²SCAN in VASP, lined up by the atoms' potentials in each slab's middle, and followed to the interface along any field there.", "check_against_measurements": {"summary": "The valence offsets were compared with published measurements on 103 pairs, whatever face was measured, and the conduction offsets on 40, many of them derived from measured gaps. They were 0.91 and 0.93 eV off (root mean square). Half of the valence offsets were within 0.38 eV, but 19 missed by over 1 eV, and the worst by 3.9 eV. Sorted afterwards, those with a face that is said to be made neutral by a partly filled plane, or with a warning of a field, did no better than predicting no change, and those with a gap of over 6 eV were about 1.2 eV off. The work and the dipole are unchecked. About a fifth of the library was added after this comparison: most of its magnets, ordered alloys and semimetals, every crystal of over 24 atoms, and those with Pr, Nd or a noble gas.", "properties": {"valence offset": {"bar": "missed, with a mean error in a change of 0.92 eV, against a bar of 0.35 and 1.76 for predicting no change", "least_change_taken_as_resolved": "0.95 eV"}, "conduction offset": {"bar": "missed, with a mean error in a change of 0.70 eV, against a bar of 0.35 and 1.42 for predicting no change", "least_change_taken_as_resolved": "0.95 eV"}}}, "known_limit": "Our DFT code often warns that a k-mesh, which is shifted off Γ, lacks the crystal's symmetry. For 107 bulk crystals with that warning, the HSE06 gaps were within 0.1 eV of VASP's. Its effect on the slabs is untested.", "warnings": ["Nothing tests how far the two crystals would react in time, or whether this interface could be grown. Other faces, endings or oxygen contents can give very different values."], "substrate": {"formula": "Sb2Se3", "space_group": "Pnma", "lattice_lengths_A": [11.993, 3.991, 11.636], "face": "(100)", "cells_in_the_ending": 1, "outer_planes_before_relaxing": "Se, SbSe at 0.9 Å, SbSe at 2.0 Å, SbSe at 3.0 Å", "on_the_relaxed_bare_face": "each element's outermost atom lies at a depth of 0.0 Å for Se and 0.9 Å for Sb", "hse06_gap_eV": 1.34, "r2scan_rvv10_gap_without_spin_orbit_coupling_eV": 1.12, "spin_orbit_coupling_included": true, "bare_ionisation_energy_eV": 5.47, "bare_electron_affinity_eV": 4.13}, "film": {"formula": "BaMgF4", "space_group": "Cmc2_1", "lattice_lengths_A": [4.108, 14.245, 5.765], "face": "(010)", "cells_in_the_ending": 1, "outer_planes_before_relaxing": "F, F at 0.4 Å, Ba at 0.7 Å, MgF at 1.6 Å", "on_the_relaxed_bare_face": "each element's outermost atom lies at a depth of 0.0 Å for F, 0.9 Å for Ba and 1.4 Å for Mg", "note": "The lattice lengths are the unstrained crystal's, and the bare levels the strained film's.", "hse06_gap_eV": 9.46, "r2scan_rvv10_gap_without_spin_orbit_coupling_eV": 8.11, "spin_orbit_coupling_included": true, "bare_ionisation_energy_eV": 10.19, "bare_electron_affinity_eV": 0.73}, "fit": "2 cells of BaMgF₄(010) on 1 of Sb₂Se₃(100), with [100] along [010], in 46.4 Å² and 112 atoms; the film is strained by +0.9% and −2.9% in the plane and +0.8% along its normal", "values": {"valence_offset_eV": -4.83, "conduction_offset_eV": 3.29, "work_of_separation_J_per_m2": 0.24, "shortest_distance_across_A": 2.89, "interface_dipole_eV": -0.11, "alignment": "straddling (type I), with the lower conduction edge in Sb₂Se₃ and the higher valence edge in Sb₂Se₃"}, "standard_errors": {}, "definitions": {"valence_offset_eV": "The film's valence edge less the substrate's.", "conduction_offset_eV": "The film's conduction edge less the substrate's.", "work_of_separation_J_per_m2": "The energy to part the interface into two relaxed slabs, with the film still strained.", "shortest_distance_across_A": "The shortest distance between an atom of the substrate and one of the film.", "interface_dipole_eV": "How far joining raises the film's levels against the substrate's, from where a common vacuum level puts them."}, "search": ["the learned potential PET-MAD, with D3's dispersion, relaxed 32 placings, and has a work of separation of 0.25 J/m² for this one", "Sb₂Se₃ ends, before relaxing and in one cell of its face, in Se, SbSe at 0.9 Å, SbSe at 2.0 Å, SbSe at 3.0 Å", "BaMgF₄ ends, before relaxing and in one cell of its face, in F, F at 0.4 Å, Ba at 0.7 Å, MgF at 1.6 Å"], "other_endings": [], "bonding": "shortest distance across 2.89 Å (F–Sb, the film's atom first); contacts within 1.17 times their covalent radii and 0.7 Å of both atoms' shortest: Ba–Se 2.2 per nm² at 3.81 Å", "structure": {"cell_A": [[3.991, 0.0, 0.0], [0.0, 11.636, 0.0], [0.0, 0.0, 60.48]], "symbols": "Se Sb Se Se Sb Sb Se Se Sb Se Se Sb Se Se Sb Sb Se Se Sb Se Se Sb Se Se Sb Sb Se Se Sb Se Se Sb Se Se Sb Sb Se Se Sb Se F F Ba Mg F F F F Mg Ba F F F F Ba Mg F F F F Mg Ba F F F F Ba Mg F F F F Mg Ba F F F F Ba Mg F F F F Mg Ba F F F F Ba Mg F F F F Mg Ba F F F F Ba Mg F F F F Mg Ba F F", "substrate_atoms": 40, "positions_from_the_learned_potential_A": [[0.99, 2.22, 7.64], [2.99, 0.53, 8.51], [2.99, 5.28, 8.46], [1.0, 10.08, 9.64], [0.99, 4.04, 9.7], [2.99, 7.88, 10.62], [2.99, 1.49, 10.89], [0.99, 6.42, 11.72], [0.99, 11.21, 11.97], [2.99, 9.39, 12.79], [1.0, 3.57, 13.75], [2.99, 5.38, 14.53], [2.99, 0.63, 14.74], [1.0, 7.3, 15.63], [1.0, 2.0, 15.91], [2.99, 9.64, 16.63], [2.99, 4.33, 16.91], [1.0, 11.0, 17.8], [1.0, 6.26, 18.01], [2.99, 8.07, 18.79], [1.0, 2.25, 19.74], [2.99, 0.44, 20.52], [2.99, 5.18, 20.73], [1.0, 10.15, 21.62], [1.0, 3.82, 21.9], [2.99, 7.81, 22.62], [2.99, 1.49, 22.9], [1.0, 6.45, 23.79], [1.0, 11.2, 24.01], [2.99, 9.39, 24.79], [1.09, 3.56, 25.72], [3.09, 5.39, 26.55], [3.08, 0.61, 26.78], [1.09, 7.3, 27.6], [1.08, 2.07, 27.91], [3.09, 9.82, 28.62], [3.09, 4.24, 28.88], [1.09, 11.03, 29.92], [1.1, 6.37, 30.02], [3.09, 8.07, 30.78], [1.16, 3.39, 52.84], [1.16, 0.45, 52.48], [3.15, 1.96, 51.97], [1.16, 4.69, 51.39], [3.15, 4.66, 51.21], [1.16, 2.96, 50.31], [1.16, 0.02, 49.76], [3.15, 1.72, 48.93], [1.16, 1.75, 48.79], [3.15, 4.85, 47.94], [1.16, 3.26, 47.6], [1.16, 0.59, 47.22], [3.15, 3.5, 45.67], [3.15, 0.35, 45.29], [1.16, 1.94, 44.95], [3.15, 4.66, 44.1], [1.16, 4.62, 43.98], [3.15, 2.89, 43.18], [3.15, 11.62, 42.53], [1.16, 1.71, 41.73], [3.15, 1.75, 41.61], [1.16, 4.85, 40.76], [3.15, 3.26, 40.41], [3.15, 0.59, 40.04], [1.16, 3.5, 38.49], [1.16, 0.35, 38.11], [3.15, 1.92, 37.76], [1.15, 4.67, 36.95], [3.15, 4.62, 36.77], [1.15, 2.96, 35.91], [1.15, 0.05, 35.36], [3.15, 1.78, 34.47], [1.15, 1.79, 34.3], [3.14, 4.79, 33.85], [1.15, 3.36, 33.19], [1.15, 0.55, 32.82], [1.16, 9.21, 52.84], [1.16, 6.27, 52.48], [3.15, 7.77, 51.97], [1.16, 10.51, 51.39], [3.15, 10.47, 51.21], [1.16, 8.78, 50.31], [1.16, 5.83, 49.76], [3.15, 7.53, 48.93], [1.16, 7.57, 48.79], [3.15, 10.67, 47.94], [1.16, 9.08, 47.6], [1.16, 6.41, 47.22], [3.15, 9.32, 45.67], [3.15, 6.17, 45.29], [1.16, 7.76, 44.95], [3.15, 10.48, 44.1], [1.16, 10.44, 43.98], [3.15, 8.71, 43.18], [3.15, 5.8, 42.53], [1.16, 7.53, 41.73], [3.15, 7.57, 41.61], [1.16, 10.67, 40.76], [3.15, 9.08, 40.41], [3.15, 6.41, 40.04], [1.16, 9.32, 38.49], [1.16, 6.17, 38.11], [3.15, 7.77, 37.77], [1.16, 10.48, 36.9], [3.15, 10.45, 36.77], [1.15, 8.71, 35.97], [1.15, 5.86, 35.41], [3.15, 7.5, 34.49], [1.15, 7.58, 34.34], [3.14, 10.7, 33.58], [1.15, 9.15, 33.26], [1.15, 6.26, 32.87]], "relaxed_positions_A": [[0.99, 2.22, 7.64], [2.99, 0.53, 8.51], [2.99, 5.28, 8.46], [1.0, 10.08, 9.64], [0.99, 4.04, 9.7], [2.99, 7.88, 10.62], [2.99, 1.49, 10.89], [0.99, 6.42, 11.72], [0.99, 11.21, 11.97], [2.99, 9.39, 12.79], [1.0, 3.57, 13.75], [2.99, 5.38, 14.53], [2.99, 0.63, 14.74], [1.0, 7.3, 15.63], [1.0, 2.0, 15.91], [2.99, 9.64, 16.63], [2.99, 4.33, 16.91], [1.0, 11.0, 17.8], [1.0, 6.26, 18.01], [2.99, 8.07, 18.79], [1.0, 2.25, 19.74], [2.99, 0.44, 20.52], [2.99, 5.18, 20.73], [1.0, 10.15, 21.62], [1.0, 3.82, 21.9], [2.99, 7.81, 22.62], [2.99, 1.49, 22.9], [1.0, 6.45, 23.79], [1.0, 11.2, 24.01], [2.99, 9.39, 24.79], [1.07, 3.54, 25.69], [3.08, 5.39, 26.5], [3.06, 0.62, 26.74], [1.07, 7.3, 27.56], [1.07, 2.07, 27.88], [3.07, 9.83, 28.6], [3.07, 4.28, 28.84], [1.07, 11.04, 29.89], [1.08, 6.41, 29.99], [3.07, 8.11, 30.76], [1.15, 3.39, 52.83], [1.15, 0.45, 52.48], [3.14, 1.95, 51.96], [1.15, 4.69, 51.39], [3.15, 4.65, 51.21], [1.15, 2.96, 50.3], [1.15, 0.01, 49.75], [3.15, 1.71, 48.93], [1.15, 1.75, 48.78], [3.15, 4.85, 47.94], [1.15, 3.26, 47.59], [1.15, 0.59, 47.21], [3.15, 3.5, 45.67], [3.15, 0.35, 45.29], [1.15, 1.94, 44.94], [3.15, 4.66, 44.1], [1.15, 4.62, 43.98], [3.15, 2.89, 43.17], [3.15, 11.62, 42.53], [1.15, 1.71, 41.73], [3.15, 1.75, 41.6], [1.15, 4.85, 40.75], [3.15, 3.26, 40.41], [3.15, 0.59, 40.03], [1.15, 3.5, 38.49], [1.15, 0.35, 38.11], [3.15, 1.92, 37.74], [1.15, 4.66, 36.94], [3.15, 4.61, 36.77], [1.15, 2.94, 35.93], [1.15, 0.05, 35.35], [3.14, 1.78, 34.48], [1.15, 1.79, 34.31], [3.14, 4.81, 33.81], [1.15, 3.37, 33.2], [1.15, 0.56, 32.82], [1.15, 9.2, 52.83], [1.15, 6.27, 52.48], [3.14, 7.77, 51.96], [1.15, 10.51, 51.39], [3.15, 10.47, 51.21], [1.15, 8.78, 50.3], [1.15, 5.83, 49.75], [3.15, 7.53, 48.93], [1.15, 7.57, 48.78], [3.15, 10.66, 47.94], [1.15, 9.08, 47.59], [1.15, 6.4, 47.21], [3.15, 9.31, 45.67], [3.15, 6.17, 45.29], [1.15, 7.75, 44.94], [3.15, 10.48, 44.1], [1.15, 10.44, 43.98], [3.15, 8.71, 43.17], [3.15, 5.8, 42.53], [1.15, 7.53, 41.73], [3.15, 7.57, 41.6], [1.15, 10.66, 40.75], [3.15, 9.08, 40.41], [3.15, 6.4, 40.03], [1.15, 9.31, 38.49], [1.15, 6.17, 38.11], [3.15, 7.77, 37.75], [1.15, 10.48, 36.9], [3.15, 10.45, 36.77], [1.15, 8.7, 35.98], [1.15, 5.85, 35.41], [3.14, 7.5, 34.51], [1.15, 7.58, 34.34], [3.14, 10.72, 33.54], [1.14, 9.17, 33.29], [1.14, 6.28, 32.87]], "largest_force_eV_per_A": 0.059}, "run_times": ["structure search with the learned potential PET-MAD and D3 (112 atoms): 291 s on 16 vCPUs (AMD EPYC).", "r²SCAN+rVV10 potentials and edges of a bulk crystal in our DFT code, 2 runs (12 to 20 atoms): 6 to 27 s each on 16 vCPUs (AMD EPYC).", "HSE06 band edges of a bulk crystal in our DFT code, 2 runs (12 to 20 atoms): 13 to 43 s each on 16 vCPUs (AMD EPYC).", "r²SCAN+rVV10 relaxation of a slab in our DFT code, 3 runs (40 to 112 atoms): 49 to 320 s each on 16 vCPUs (AMD EPYC, Intel Xeon).", "r²SCAN+rVV10 single point of a slab in our DFT code, 3 runs (40 to 112 atoms): 40 to 157 s each on 16 vCPUs (AMD EPYC)."]}